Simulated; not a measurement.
{"material": "Fm-3m ScN(100) on P-4m2 AlInP₂(112) [zincblende (110)]", "family": "junctions of semiconductors and insulators", "design": {"substrate": "AlInP2", "film": "ScN", "fit": 1}, "method": "One abrupt interface between two stoichiometric slabs in vacuum, at 0 K, with the film strained to the substrate. Indices are on the axes of each space group's standard setting. Each crystal was relaxed beforehand in r²SCAN+rVV10 in VASP. The learned potential PET-MAD ranked its faces and endings, and with D3 chose the arrangement, and but for magnetic metals and some other magnets set the film's thinning and inner displacements and each slab's far face, which DFT holds as they are. r²SCAN+rVV10 in our DFT code (PAW, 480 eV, dipole correction) relaxed up to 6 Å on each side of the interface, and the same atoms of each slab alone, for up to three pairs of endings. The values are those of the pair with the highest work of separation less the cost of its two cuts, which is the potential's less what the bare slabs gain in DFT. Band edges are those of the unstrained bulk crystals in HSE06, plus any spin–orbit shift from r²SCAN in VASP, lined up by the atoms' potentials in each slab's middle, and followed to the interface along any field there.", "check_against_measurements": {"summary": "The valence offsets were compared with published measurements on 103 pairs, whatever face was measured, and the conduction offsets on 40, many of them derived from measured gaps. They were 0.91 and 0.93 eV off (root mean square). Half of the valence offsets were within 0.38 eV, but 19 missed by over 1 eV, and the worst by 3.9 eV. Sorted afterwards, those with a face that is said to be made neutral by a partly filled plane, or with a warning of a field, did no better than predicting no change, and those with a gap of over 6 eV were about 1.2 eV off. The work and the dipole are unchecked. About a fifth of the library was added after this comparison: most of its magnets, ordered alloys and semimetals, every crystal of over 24 atoms, and those with Pr, Nd or a noble gas.", "properties": {"valence offset": {"bar": "missed, with a mean error in a change of 0.92 eV, against a bar of 0.35 and 1.76 for predicting no change", "least_change_taken_as_resolved": "0.95 eV"}, "conduction offset": {"bar": "missed, with a mean error in a change of 0.70 eV, against a bar of 0.35 and 1.42 for predicting no change", "least_change_taken_as_resolved": "0.95 eV"}}}, "known_limit": "Our DFT code often warns that a k-mesh, which is shifted off Γ, lacks the crystal's symmetry. For 107 bulk crystals with that warning, the HSE06 gaps were within 0.1 eV of VASP's. Its effect on the slabs is untested.", "warnings": ["AlInP₂ is a small ordered cell, which stands for a crystal whose mixed atoms are usually disordered. Its gap and band edges may differ from a random one's by a few tenths of an eV.", "Nothing tests how far the two crystals would react in time, or whether this interface could be grown. Other faces, endings or oxygen contents can give very different values."], "substrate": {"formula": "AlInP2", "space_group": "P-4m2", "lattice_lengths_A": [4.0, 4.0, 5.688], "face": "(112)", "cells_in_the_ending": 1, "outer_planes_before_relaxing": "AlInP₂, AlInP₂ at 2.1 Å", "on_the_relaxed_bare_face": "each element's outermost atom lies at a depth of 0.0 Å for P, 0.7 Å for In and 0.8 Å for Al", "hse06_gap_eV": 2.19, "r2scan_rvv10_gap_without_spin_orbit_coupling_eV": 1.84, "spin_orbit_coupling_included": true, "bare_ionisation_energy_eV": 5.84, "bare_electron_affinity_eV": 3.65}, "film": {"formula": "ScN", "space_group": "Fm-3m", "lattice_lengths_A": [4.503, 4.503, 4.503], "face": "(100)", "cells_in_the_ending": 1, "outer_planes_before_relaxing": "ScN, ScN at 2.3 Å", "on_the_relaxed_bare_face": "each element's outermost atom lies at a depth of 0.0 Å for N and 0.0 Å for Sc", "note": "The lattice lengths are the unstrained crystal's, and the bare levels the strained film's.", "hse06_gap_eV": 0.92, "r2scan_rvv10_gap_without_spin_orbit_coupling_eV": 0.32, "spin_orbit_coupling_included": false, "bare_ionisation_energy_eV": 4.19, "bare_electron_affinity_eV": 3.27}, "fit": "9 cells of ScN(100) on 2 of AlInP₂(112), with [02-1] along [20-1], in 90.7 Å² and 252 atoms; the film is strained by +2.8% and −3.2% in the plane and +0.3% along its normal", "values": {"valence_offset_eV": -0.16, "conduction_offset_eV": -1.43, "work_of_separation_J_per_m2": 0.71, "shortest_distance_across_A": 1.95, "interface_dipole_eV": -1.81, "alignment": "staggered (type II), with the lower conduction edge in ScN and the higher valence edge in AlInP₂"}, "standard_errors": {}, "definitions": {"valence_offset_eV": "The film's valence edge less the substrate's.", "conduction_offset_eV": "The film's conduction edge less the substrate's.", "work_of_separation_J_per_m2": "The energy to part the interface into two relaxed slabs, with the film still strained.", "shortest_distance_across_A": "The shortest distance between an atom of the substrate and one of the film.", "interface_dipole_eV": "How far joining raises the film's levels against the substrate's, from where a common vacuum level puts them."}, "search": ["the learned potential PET-MAD, with D3's dispersion, relaxed 32 placings, and has a work of separation of 0.88 J/m² for this one", "AlInP₂ ends, before relaxing and in one cell of its face, in AlInP₂, AlInP₂ at 2.1 Å", "ScN ends, before relaxing and in one cell of its face, in ScN, ScN at 2.3 Å", "AlInP₂'s indices are on its ordered cell's axes, and its (112) is the (110) face of its parent zincblende"], "other_endings": [], "bonding": "shortest distance across 1.95 Å (N–Al, the film's atom first); contacts within 1.17 times their covalent radii and 0.7 Å of both atoms' shortest: N–Al 2.2 per nm² at 1.95–1.98 Å, Sc–P 6.6 per nm² at 2.64–3.07 Å, Sc–In 2.2 per nm² at 3.17–3.47 Å", "structure": {"cell_A": [[5.656, 8.022, 0.0], [-5.656, 8.022, 0.0], [0.0, 0.0, 53.76]], "symbols": "P In Al P P In Al P P In Al P P In Al P P In Al P P In Al P P In Al P P In Al P P In Al P P In Al P P In Al P P In Al P P In Al P P In Al P P In Al P P In Al P P In Al P P In Al P Sc N Sc N Sc N Sc N Sc N Sc N Sc N Sc N Sc N Sc N Sc N Sc N Sc N Sc N Sc N Sc N Sc N Sc N Sc N Sc N Sc N Sc N Sc N Sc N Sc N Sc N Sc N Sc N Sc N Sc N Sc N Sc N Sc N Sc N Sc N Sc N Sc N Sc N Sc N Sc N Sc N Sc N Sc N Sc N Sc N Sc N Sc N Sc N Sc N Sc N Sc N Sc N Sc N Sc N Sc N Sc N Sc N Sc N Sc N Sc N Sc N Sc N Sc N Sc N Sc N Sc N Sc N Sc N Sc N Sc N Sc N Sc N Sc N Sc N Sc N Sc N Sc N Sc N Sc N Sc N Sc N Sc N Sc N Sc N Sc N Sc N Sc N Sc N Sc N Sc N", "substrate_atoms": 72, "positions_from_the_learned_potential_A": [[-1.48, 13.87, 7.41], [-0.39, 7.99, 8.09], [-0.42, 11.93, 8.14], [-1.68, 10.06, 7.57], [1.39, 3.85, 9.61], [2.83, 5.94, 9.59], [-2.84, 9.97, 9.64], [-4.23, 8.04, 9.81], [-1.43, 9.88, 11.59], [-0.03, 3.96, 11.73], [-0.02, 7.96, 11.72], [4.2, 6.05, 11.76], [1.41, 7.88, 13.61], [-2.83, 9.97, 13.7], [2.83, 5.96, 13.7], [1.41, 4.05, 13.79], [-1.41, 13.9, 15.62], [-0.0, 7.98, 15.71], [-0.0, 3.97, 15.71], [-1.41, 10.07, 15.8], [1.41, 3.89, 17.62], [2.83, 5.98, 17.71], [-2.83, 9.99, 17.71], [-4.24, 8.08, 17.8], [-1.42, 9.9, 19.61], [0.01, 4.0, 19.75], [-0.0, 7.99, 19.68], [-1.35, 14.06, 19.74], [1.59, 7.94, 21.49], [-2.97, 9.99, 21.62], [2.91, 5.98, 21.63], [1.43, 4.14, 21.86], [4.01, 5.89, 23.66], [5.51, 7.99, 23.65], [0.09, 4.32, 23.87], [-1.52, 9.94, 23.63], [-1.48, 5.84, 7.41], [5.26, 7.99, 8.09], [-0.42, 3.91, 8.14], [3.98, 10.06, 7.57], [1.39, 11.87, 9.61], [-2.83, 5.94, 9.59], [2.82, 9.97, 9.64], [1.42, 8.04, 9.81], [4.22, 9.88, 11.59], [-0.03, 11.98, 11.73], [-0.02, 15.98, 11.72], [-1.46, 6.05, 11.76], [-4.24, 7.88, 13.61], [2.83, 9.97, 13.7], [-2.83, 5.96, 13.7], [1.41, 12.07, 13.79], [-1.41, 5.88, 15.62], [-0.0, 16.0, 15.71], [-0.0, 11.99, 15.71], [-1.41, 2.05, 15.8], [1.41, 11.91, 17.62], [-2.83, 5.98, 17.71], [2.83, 9.99, 17.71], [1.41, 8.08, 17.8], [4.25, 9.93, 19.62], [0.07, 11.95, 19.82], [5.63, 7.99, 19.7], [-1.43, 6.07, 19.82], [-4.28, 7.83, 21.62], [2.92, 10.12, 21.78], [-2.92, 5.89, 21.69], [1.32, 12.05, 22.07], [-1.59, 5.91, 23.58], [-0.25, 7.93, 23.12], [-0.43, 11.97, 23.97], [-1.24, 2.16, 23.79], [0.0, 0.4, 46.32], [3.46, 8.87, 46.35], [3.46, 8.87, 44.15], [-0.0, 0.4, 44.16], [-0.0, 0.4, 41.93], [3.46, 8.87, 41.93], [3.46, 8.87, 39.67], [-0.0, 0.4, 39.67], [-0.0, 0.4, 37.41], [3.46, 8.87, 37.41], [3.46, 8.87, 35.15], [-0.0, 0.4, 35.15], [-0.0, 0.4, 32.9], [3.46, 8.87, 32.9], [3.46, 8.87, 30.67], [0.0, 0.4, 30.66], [-0.0, 0.39, 28.46], [3.48, 8.88, 28.44], [3.41, 8.91, 26.21], [0.05, 0.31, 26.13], [-3.14, 10.21, 46.32], [0.31, 2.63, 46.35], [0.32, 2.63, 44.15], [-3.14, 10.21, 44.16], [-3.14, 10.21, 41.93], [0.31, 2.63, 41.93], [0.31, 2.63, 39.67], [-3.14, 10.21, 39.67], [-3.14, 10.21, 37.41], [0.31, 2.63, 37.41], [0.31, 2.63, 35.15], [-3.14, 10.21, 35.15], [-3.14, 10.21, 32.9], [0.31, 2.63, 32.9], [0.32, 2.62, 30.69], [-3.14, 10.22, 30.69], [-3.14, 10.23, 28.42], [0.32, 2.64, 28.42], [0.32, 2.55, 26.23], [-3.2, 10.23, 26.32], [-0.63, 11.99, 46.32], [2.83, 4.41, 46.35], [2.83, 4.42, 44.15], [-0.63, 11.99, 44.16], [-0.63, 11.99, 41.93], [2.83, 4.42, 41.93], [2.83, 4.42, 39.67], [-0.63, 11.99, 39.67], [-0.63, 11.99, 37.41], [2.83, 4.42, 37.41], [2.83, 4.42, 35.15], [-0.63, 11.99, 35.15], [-0.63, 11.99, 32.9], [2.83, 4.42, 32.9], [2.84, 4.41, 30.68], [-0.64, 12.0, 30.65], [-0.63, 11.98, 28.47], [2.82, 4.42, 28.37], [2.81, 4.43, 26.1], [-0.53, 11.97, 25.94], [-3.77, 5.75, 46.32], [-0.31, 14.22, 46.35], [-0.31, 14.22, 44.15], [-3.77, 5.75, 44.16], [-3.77, 5.75, 41.93], [-0.31, 14.22, 41.93], [-0.31, 14.22, 39.67], [-3.77, 5.75, 39.67], [-3.77, 5.75, 37.41], [-0.31, 14.22, 37.41], [-0.31, 14.22, 35.15], [-3.77, 5.75, 35.15], [-3.77, 5.75, 32.9], [-0.31, 14.22, 32.9], [-0.32, 14.22, 30.68], [-3.77, 5.75, 30.69], [-3.78, 5.76, 28.46], [-0.32, 14.2, 28.42], [-0.31, 14.22, 26.24], [-3.78, 5.76, 26.32], [-1.26, 7.53, 46.32], [-3.46, 7.98, 46.35], [-3.45, 7.98, 44.15], [-1.26, 7.53, 44.16], [-1.26, 7.53, 41.93], [-3.46, 7.98, 41.93], [-3.46, 7.98, 39.67], [-1.26, 7.53, 39.67], [-1.26, 7.53, 37.41], [-3.46, 7.98, 37.41], [-3.46, 7.98, 35.15], [-1.26, 7.53, 35.15], [-1.26, 7.53, 32.9], [-3.46, 7.98, 32.9], [-3.45, 7.99, 30.68], [-1.26, 7.54, 30.69], [-1.25, 7.52, 28.47], [-3.47, 7.98, 28.44], [-3.41, 7.97, 26.27], [-1.23, 7.56, 26.35], [1.26, 9.32, 46.32], [-0.94, 9.76, 46.35], [-0.94, 9.76, 44.15], [1.26, 9.32, 44.16], [1.26, 9.32, 41.93], [-0.94, 9.76, 41.93], [-0.94, 9.76, 39.67], [1.26, 9.32, 39.67], [1.26, 9.32, 37.41], [-0.94, 9.76, 37.41], [-0.94, 9.76, 35.15], [1.26, 9.32, 35.15], [1.26, 9.32, 32.9], [-0.94, 9.76, 32.9], [-0.95, 9.76, 30.68], [1.26, 9.31, 30.67], [1.25, 9.32, 28.46], [-0.93, 9.8, 28.44], [-0.94, 9.7, 26.2], [1.27, 9.28, 26.26], [-1.88, 3.08, 46.32], [1.57, 11.54, 46.35], [1.57, 11.55, 44.15], [-1.89, 3.08, 44.16], [-1.89, 3.08, 41.93], [1.57, 11.55, 41.93], [1.57, 11.55, 39.67], [-1.89, 3.08, 39.67], [-1.89, 3.08, 37.41], [1.57, 11.55, 37.41], [1.57, 11.55, 35.15], [-1.89, 3.08, 35.15], [-1.89, 3.08, 32.9], [1.57, 11.55, 32.9], [1.58, 11.54, 30.68], [-1.89, 3.08, 30.7], [-1.86, 3.08, 28.47], [1.54, 11.55, 28.45], [1.64, 11.53, 26.31], [-1.94, 3.18, 26.41], [0.63, 4.86, 46.32], [-1.57, 5.3, 46.35], [-1.57, 5.31, 44.15], [0.63, 4.86, 44.16], [0.63, 4.86, 41.93], [-1.57, 5.31, 41.93], [-1.57, 5.31, 39.67], [0.63, 4.86, 39.67], [0.63, 4.86, 37.41], [-1.57, 5.31, 37.41], [-1.57, 5.31, 35.15], [0.63, 4.86, 35.15], [0.63, 4.86, 32.9], [-1.57, 5.31, 32.9], [-1.58, 5.31, 30.69], [0.64, 4.85, 30.65], [0.62, 4.85, 28.53], [-1.53, 5.32, 28.46], [-1.66, 5.35, 26.23], [0.65, 4.71, 25.7], [3.14, 6.64, 46.32], [0.94, 7.09, 46.35], [0.95, 7.09, 44.15], [3.14, 6.64, 44.16], [3.14, 6.64, 41.93], [0.94, 7.09, 41.93], [0.94, 7.09, 39.67], [3.14, 6.64, 39.67], [3.14, 6.64, 37.41], [0.94, 7.09, 37.41], [0.94, 7.09, 35.15], [3.14, 6.64, 35.15], [3.14, 6.64, 32.9], [0.94, 7.09, 32.9], [0.95, 7.1, 30.69], [3.14, 6.64, 30.69], [3.14, 6.63, 28.44], [0.93, 7.05, 28.43], [0.96, 7.13, 26.28], [3.06, 6.7, 26.36]], "relaxed_positions_A": [[-1.48, 13.87, 7.41], [-0.39, 7.99, 8.09], [-0.42, 11.93, 8.14], [-1.68, 10.06, 7.57], [1.39, 3.85, 9.61], [2.83, 5.94, 9.59], [-2.84, 9.97, 9.64], [-4.23, 8.04, 9.81], [-1.43, 9.88, 11.59], [-0.03, 3.96, 11.73], [-0.02, 7.96, 11.72], [4.2, 6.05, 11.76], [1.41, 7.88, 13.61], [-2.83, 9.97, 13.7], [2.83, 5.96, 13.7], [1.41, 4.05, 13.79], [-1.41, 13.9, 15.62], [0.0, 7.98, 15.71], [0.0, 3.97, 15.71], [-1.41, 10.07, 15.8], [1.41, 3.89, 17.62], [2.83, 5.98, 17.71], [-2.83, 9.99, 17.71], [-4.24, 8.08, 17.8], [-1.42, 9.9, 19.61], [0.01, 3.99, 19.75], [-0.0, 7.99, 19.69], [-1.36, 14.06, 19.74], [1.58, 7.94, 21.52], [-2.96, 9.98, 21.62], [2.9, 5.97, 21.63], [1.43, 4.13, 21.87], [4.0, 5.89, 23.67], [5.49, 8.0, 23.63], [0.09, 4.33, 23.87], [-1.53, 9.93, 23.65], [-1.48, 5.84, 7.41], [5.26, 7.99, 8.09], [-0.42, 3.91, 8.14], [3.98, 10.06, 7.57], [1.39, 11.87, 9.61], [-2.83, 5.94, 9.59], [2.82, 9.97, 9.64], [1.42, 8.04, 9.81], [4.22, 9.88, 11.59], [-0.03, 11.98, 11.73], [-0.02, 15.98, 11.72], [-1.46, 6.05, 11.76], [-4.24, 7.88, 13.61], [2.83, 9.97, 13.7], [-2.83, 5.96, 13.7], [1.41, 12.07, 13.79], [-1.41, 5.88, 15.62], [0.0, 16.0, 15.71], [0.0, 11.99, 15.71], [-1.41, 2.05, 15.8], [1.41, 11.91, 17.62], [-2.83, 5.98, 17.71], [2.83, 9.99, 17.71], [1.41, 8.08, 17.8], [4.23, 9.93, 19.63], [0.05, 11.95, 19.81], [5.63, 7.99, 19.71], [-1.43, 6.07, 19.81], [-4.28, 7.83, 21.62], [2.91, 10.13, 21.8], [-2.92, 5.88, 21.68], [1.29, 12.05, 22.07], [-1.61, 5.89, 23.59], [-0.27, 7.91, 23.13], [-0.45, 11.97, 23.96], [-1.24, 2.18, 23.82], [0.0, 0.41, 46.37], [3.46, 8.87, 46.4], [3.46, 8.87, 44.2], [0.0, 0.41, 44.21], [0.0, 0.41, 41.98], [3.46, 8.87, 41.98], [3.46, 8.87, 39.72], [0.0, 0.41, 39.72], [0.0, 0.41, 37.46], [3.46, 8.87, 37.46], [3.46, 8.87, 35.2], [0.0, 0.41, 35.2], [0.0, 0.41, 32.95], [3.46, 8.87, 32.95], [3.46, 8.87, 30.7], [0.01, 0.4, 30.68], [-0.0, 0.39, 28.46], [3.49, 8.89, 28.46], [3.41, 8.91, 26.2], [0.07, 0.31, 26.14], [-3.14, 10.21, 46.37], [0.32, 2.63, 46.4], [0.32, 2.64, 44.2], [-3.14, 10.21, 44.21], [-3.14, 10.21, 41.98], [0.32, 2.64, 41.98], [0.32, 2.64, 39.72], [-3.14, 10.21, 39.72], [-3.14, 10.21, 37.46], [0.32, 2.64, 37.46], [0.32, 2.64, 35.2], [-3.14, 10.21, 35.2], [-3.14, 10.21, 32.95], [0.32, 2.64, 32.95], [0.33, 2.62, 30.71], [-3.15, 10.22, 30.72], [-3.13, 10.23, 28.43], [0.32, 2.64, 28.43], [0.34, 2.56, 26.23], [-3.21, 10.24, 26.34], [-0.62, 11.99, 46.37], [2.83, 4.42, 46.4], [2.84, 4.42, 44.2], [-0.63, 11.99, 44.21], [-0.62, 11.99, 41.98], [2.83, 4.42, 41.98], [2.83, 4.42, 39.72], [-0.62, 11.99, 39.72], [-0.62, 11.99, 37.46], [2.83, 4.42, 37.46], [2.83, 4.42, 35.2], [-0.62, 11.99, 35.2], [-0.62, 11.99, 32.95], [2.83, 4.42, 32.95], [2.84, 4.42, 30.71], [-0.63, 12.0, 30.68], [-0.63, 11.98, 28.47], [2.83, 4.42, 28.39], [2.8, 4.45, 26.1], [-0.52, 11.97, 25.94], [-3.77, 5.75, 46.37], [-0.31, 14.22, 46.4], [-0.31, 14.22, 44.2], [-3.77, 5.75, 44.21], [-3.77, 5.76, 41.98], [-0.31, 14.22, 41.98], [-0.31, 14.22, 39.72], [-3.77, 5.76, 39.72], [-3.77, 5.76, 37.46], [-0.31, 14.22, 37.46], [-0.31, 14.22, 35.2], [-3.77, 5.76, 35.2], [-3.77, 5.76, 32.95], [-0.31, 14.22, 32.95], [-0.32, 14.22, 30.71], [-3.77, 5.75, 30.71], [-3.77, 5.77, 28.48], [-0.31, 14.21, 28.43], [-0.28, 14.22, 26.24], [-3.78, 5.77, 26.33], [-1.25, 7.54, 46.37], [-3.45, 7.98, 46.4], [-3.45, 7.98, 44.2], [-1.25, 7.54, 44.21], [-1.25, 7.54, 41.98], [-3.45, 7.98, 41.98], [-3.45, 7.98, 39.72], [-1.25, 7.54, 39.72], [-1.25, 7.54, 37.46], [-3.45, 7.98, 37.46], [-3.45, 7.98, 35.2], [-1.25, 7.54, 35.2], [-1.25, 7.54, 32.95], [-3.45, 7.98, 32.95], [-3.45, 7.99, 30.7], [-1.25, 7.55, 30.73], [-1.24, 7.52, 28.47], [-3.46, 7.98, 28.46], [-3.4, 7.98, 26.26], [-1.22, 7.57, 26.35], [1.26, 9.32, 46.37], [-0.94, 9.76, 46.4], [-0.94, 9.77, 44.2], [1.26, 9.32, 44.21], [1.26, 9.32, 41.98], [-0.94, 9.77, 41.98], [-0.94, 9.77, 39.72], [1.26, 9.32, 39.72], [1.26, 9.32, 37.46], [-0.94, 9.77, 37.46], [-0.94, 9.77, 35.2], [1.26, 9.32, 35.2], [1.26, 9.32, 32.95], [-0.94, 9.77, 32.95], [-0.95, 9.76, 30.7], [1.26, 9.31, 30.7], [1.26, 9.33, 28.48], [-0.93, 9.8, 28.46], [-0.92, 9.71, 26.2], [1.28, 9.28, 26.26], [-1.88, 3.08, 46.37], [1.58, 11.55, 46.4], [1.58, 11.55, 44.2], [-1.88, 3.08, 44.21], [-1.88, 3.08, 41.98], [1.58, 11.55, 41.98], [1.58, 11.55, 39.72], [-1.88, 3.08, 39.72], [-1.88, 3.08, 37.46], [1.58, 11.55, 37.46], [1.58, 11.55, 35.2], [-1.88, 3.08, 35.2], [-1.88, 3.08, 32.95], [1.58, 11.55, 32.95], [1.58, 11.55, 30.71], [-1.89, 3.09, 30.74], [-1.86, 3.07, 28.47], [1.54, 11.54, 28.46], [1.64, 11.54, 26.3], [-1.95, 3.19, 26.42], [0.63, 4.86, 46.37], [-1.57, 5.31, 46.4], [-1.56, 5.31, 44.2], [0.63, 4.86, 44.21], [0.63, 4.86, 41.98], [-1.57, 5.31, 41.98], [-1.57, 5.31, 39.72], [0.63, 4.86, 39.72], [0.63, 4.86, 37.46], [-1.57, 5.31, 37.46], [-1.57, 5.31, 35.2], [0.63, 4.86, 35.2], [0.63, 4.86, 32.95], [-1.57, 5.31, 32.95], [-1.58, 5.31, 30.71], [0.64, 4.85, 30.67], [0.63, 4.85, 28.54], [-1.53, 5.33, 28.48], [-1.66, 5.34, 26.22], [0.65, 4.73, 25.7], [3.15, 6.64, 46.37], [0.95, 7.09, 46.4], [0.95, 7.09, 44.2], [3.15, 6.65, 44.21], [3.15, 6.65, 41.98], [0.95, 7.09, 41.98], [0.95, 7.09, 39.72], [3.15, 6.65, 39.72], [3.15, 6.65, 37.46], [0.95, 7.09, 37.46], [0.95, 7.09, 35.2], [3.15, 6.65, 35.2], [3.15, 6.65, 32.95], [0.95, 7.09, 32.95], [0.95, 7.1, 30.72], [3.14, 6.65, 30.73], [3.15, 6.63, 28.44], [0.93, 7.06, 28.45], [0.96, 7.13, 26.29], [3.05, 6.71, 26.37]], "largest_force_eV_per_A": 0.075}, "run_times": ["structure search with the learned potential PET-MAD and D3 (252 atoms): 487 s on 16 vCPUs (AMD EPYC).", "r²SCAN+rVV10 potentials and edges of a bulk crystal in our DFT code, 2 runs (2 to 4 atoms): 3 to 5 s each on 16 vCPUs (AMD EPYC).", "HSE06 band edges of a bulk crystal in our DFT code, 2 runs (2 to 4 atoms): 4 to 7 s each on 16 vCPUs (AMD EPYC).", "r²SCAN+rVV10 relaxation of a slab in our DFT code, 3 runs (72 to 252 atoms): 35 to 1,053 s each on 16 vCPUs (AMD EPYC, Intel Xeon).", "r²SCAN+rVV10 single point of a slab in our DFT code, 3 runs (72 to 252 atoms): 35 to 329 s each on 16 vCPUs (AMD EPYC, Intel Xeon)."]}